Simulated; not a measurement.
{"formula": "SbSiSe3", "space_group": "R-3", "property": "phonon spectrum", "method": {"name": "harmonic phonons by finite displacements in r²SCAN+rVV10", "program": "The DFT code for the forces and phonopy 4.13 for the interpolation, with our own scripts for the force constants and sums", "known_error": "In our tests of r²SCAN on insulators without moments, the highest optical frequency at Γ, without any longitudinal shift, was typically 1.3% from the measured one (91 crystals) and the entropy at 298 K 1.2% (62), with nine in ten within about 6 and 4%, but one soft polar mode was 30% too low."}, "notes": ["The force constants are from frozen waves at 4 distinct wavevectors, on a superlattice that is at least 13 Å across.", "The LO–TO splitting is from Born charges and ε∞ found by perturbation theory with r²SCAN.", "The sums over the modes are given whether or not the crystal survives to each temperature, and leave out anharmonicity and thermal expansion.", "An instability between the calculated wavevectors could be missed, as could a weak one to a uniform strain.", "The Debye temperature is that of a Debye spectrum with the same mean frequency, and can lie far from the usual one, which rests on the sound waves.", "The dispersion's lines are in the reciprocal axes of the conventional cell, and run from Γ up to the wave that doubles the primitive cell. A point with * is interpolated, which is least sure for the lowest branches, and can make a real mode imaginary. At ζ = 0 the longitudinal modes have their shift for that direction.", "Wavevectors q are in the reciprocal axes of the conventional cell.", "The values leave out spin–orbit coupling.", "The remaining notes are on the crystal's structure and ground state.", "Without spin–orbit coupling, a narrow gap in r²SCAN+rVV10 of a compound of Sb, Te, Hg or Tl can be too wide as well as too narrow."], "values": {"has_imaginary_modes": false, "highest_frequency_cm-1": 543, "optical_frequencies_at_gamma_cm-1": [36, 57, 92, 92, 93, 93, 105, 105, 107, 107, 112, 120, 130, 130, 141, 141, 143, 143, 149, 191, 200, 285, 390, 390, 403, 403, 542], "frequencies_at_zone_boundary_cm-1": {"q = (0, 0, 3/2)": [20, 20, 35, 40, 49, 88, 88, 95, 95, 105, 105, 106, 106, 111, 122, 123, 123, 143, 143, 144, 145, 145, 199, 201, 285, 391, 391, 403, 403, 543], "q = (0, 1/2, 1)": [38, 46, 46, 58, 67, 78, 81, 81, 83, 90, 97, 111, 119, 119, 131, 131, 135, 137, 143, 143, 157, 161, 167, 201, 288, 396, 399, 407, 415, 543], "q = (1/2, 0, 1/2)": [41, 43, 45, 55, 64, 77, 79, 82, 83, 90, 98, 113, 118, 122, 132, 132, 134, 136, 143, 143, 151, 165, 168, 202, 288, 395, 400, 410, 416, 543]}, "dispersion_cm-1": {"(ζ, 0, 0)": {"ζ = 0": [0, 0, 0, 36, 57, 92, 93, 93, 103, 105, 107, 107, 112, 120, 130, 130, 139, 141, 143, 143, 149, 161, 191, 200, 285, 390, 390, 403, 421, 542], "ζ = 3/4*": [24, 40, 46, 56, 61, 76, 82, 92, 94, 97, 101, 103, 112, 118, 126, 133, 136, 140, 142, 142, 149, 153, 184, 200, 286, 394, 400, 402, 412, 543], "ζ = 3/2": [38, 46, 46, 58, 67, 78, 81, 81, 83, 90, 97, 111, 119, 119, 131, 131, 135, 137, 143, 143, 157, 161, 167, 201, 288, 396, 399, 407, 415, 543]}, "(ζ, ζ, 0)": {"ζ = 0": [0, 0, 0, 36, 57, 92, 93, 93, 103, 105, 107, 107, 112, 120, 130, 130, 139, 141, 143, 143, 149, 161, 191, 200, 285, 390, 390, 403, 421, 542], "ζ = 1/3*": [46, 48, 50, 66, 68, 72, 76, 83, 87, 91, 94, 103, 114, 115, 118, 132, 134, 142, 145, 151, 155, 157, 171, 201, 289, 402, 403, 407, 408, 543], "ζ = 1/2": [38, 46, 46, 58, 67, 78, 81, 81, 83, 90, 97, 111, 119, 119, 131, 131, 135, 137, 143, 143, 157, 161, 167, 201, 288, 396, 399, 407, 415, 543]}, "(0, 0, ζ)": {"ζ = 0": [0, 0, 0, 36, 57, 92, 92, 93, 93, 105, 105, 107, 107, 113, 120, 130, 130, 141, 141, 143, 143, 149, 197, 200, 285, 390, 390, 403, 403, 542], "ζ = 3/4*": [14, 14, 27, 36, 53, 89, 89, 95, 95, 104, 104, 107, 107, 112, 121, 126, 126, 141, 141, 145, 145, 147, 198, 201, 285, 391, 391, 403, 403, 543], "ζ = 3/2": [20, 20, 35, 40, 49, 88, 88, 95, 95, 105, 105, 106, 106, 111, 122, 123, 123, 143, 143, 144, 145, 145, 199, 201, 285, 391, 391, 403, 403, 543]}}, "density_of_states": {"bin_width_cm-1": 40, "percent_of_modes": [4, 17, 23, 27, 5, 3, 0, 3, 0, 4, 9, 0, 0, 3]}, "mean_frequency_cm-1": 169, "mean_frequency_by_element_cm-1": {"Sb": 96, "Si": 359, "Se": 129}, "debye_temperature_of_the_mean_frequency_K": 323, "widest_gap_cm-1": 121, "branch_groups": [{"branches": 24, "range_cm-1": [0, 202], "kinetic_energy_percent": {"Se": 71, "Sb": 25}}, {"branches": 1, "range_cm-1": [285, 289], "kinetic_energy_percent": {"Si": 61, "Se": 37}}, {"branches": 4, "range_cm-1": [390, 421], "kinetic_energy_percent": {"Si": 83, "Se": 16}}, {"branches": 1, "range_cm-1": [542, 543], "kinetic_energy_percent": {"Si": 98}}], "zero_point_energy_meV_per_atom": 31.3, "vibrational_free_energy_meV_per_atom": {"50 K": 30, "100 K": 25, "200 K": 1, "298 K": -32, "600 K": -179, "1000 K": -432}, "vibrational_entropy_J_per_K_mol_atoms": {"50 K": 6.0, "100 K": 15.3, "200 K": 28.6, "298 K": 37.5, "600 K": 54.2, "1000 K": 66.8}, "isochoric_heat_capacity_J_per_K_mol_atoms": {"50 K": 9.9, "100 K": 16.7, "200 K": 21.4, "298 K": 23.1, "600 K": 24.4, "1000 K": 24.8}, "isochoric_specific_heat_at_298_K_J_per_g_K": 0.298, "mean_on_site_force_constant_N_per_m": {"Sb": 85, "Si": 246, "Se": 102}, "rms_displacement_along_one_axis_at_298_K_Å": {"Sb": 0.138, "Si": 0.115, "Se": 0.126}, "rms_displacement_along_one_axis_at_0_K_Å": {"Sb": 0.045, "Si": 0.051, "Se": 0.047}, "rms_displacement_by_axis_at_298_K_Å": {"Sb": {"c": 0.168, "perpendicular to c": 0.119}, "Si": {"c": 0.129, "perpendicular to c": 0.108}, "Se": {"c": 0.137, "perpendicular to c": 0.12}}}, "structure": {"cell": {"a": 6.701, "c": 20.375}, "sites": [["Sb", "6c", 0, 0, 0.1663], ["Si", "6c", 0, 0, 0.4439], ["Se", "18f", 0.0004, 0.3259, 0.5902]], "relaxed_in": "r²SCAN+rVV10", "starting_structure": "a guess, made by putting other elements into a known structure and scaling its cell"}, "ground_state": {"method": "r²SCAN+rVV10", "program": "dft", "energy_above_hull_meV_per_atom": 24, "magnetic_order": "none"}, "notes_on_the_results": {"notes": ["The optical frequencies at Γ are without the shift of the longitudinal modes, which takes none above the highest.", "The zone's boundary is listed only where a wave doubles the cell. The softest mode there has 55% of its kinetic energy on Se and 38% on Sb, and moves the atoms mostly perpendicular to c."]}, "run_times": {"this_property": ["r²SCAN+rVV10 single point (10 atoms, 200 k-points): 17 s on 4 vCPUs (AMD EPYC).", "r²SCAN+rVV10 single point, 47 runs: from 16 s (10 atoms, 200 k-points) to 82 s (20 atoms, 100 k-points) on 16 vCPUs, summing to 30 min.", "r²SCAN DFPT permittivity and Born charges with their ground state (10 atoms, 196 k-points, 8×8×8 k-mesh for the density and further k-points of its own for the field's response): 3.0 min on 16 vCPUs (AMD EPYC).", "phonopy, phonon spectrum and thermal properties from given force constants (10 atoms): 2 s on 4 vCPUs (AMD EPYC).", "phonopy, phonon density of states from given force constants (10 atoms): 2 s on 4 vCPUs (AMD EPYC).", "phonopy, phonon dispersion from given force constants (10 atoms): 1 s on 4 vCPUs (AMD EPYC).", "Together these used 8.8 vCPU-hours."]}}